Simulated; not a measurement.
{"formula": "Cs2NbF6", "space_group": "Cmcm", "property": "magnetic ground state among collinear orders", "method": {"name": "r²SCAN", "program": "dft", "known_error": "On insulators without a U in our tests, it told rightly whether a magnet has a net moment or is an antiferromagnet in 124 of 135, missed measured ordered moments by 0.4 μB on average, and gave an order to 9 of 22 that really have none. Its competing phases and elements may have used any of our builds. Put on one zero, their energies agreed within 0.13 meV per atom in nine of ten, but about one magnetic run in fifty ended in another state."}, "notes": ["The moments are spins alone, and a site's is that within a sphere whose radius is about 0.4 of its atom's shortest bond. That holds only a third to three quarters of a 4d or 5d ion's spin."], "caution": "Some of these results are doubtful; see the notes after them.", "structure": {"cell": {"a": 6.434, "b": 14.754, "c": 7.327}, "sites": [["Cs", "4c", 0, 0.047, 0.25], ["Cs", "4c", 0, 0.7296, 0.25], ["Nb", "4c", 0, 0.3871, 0.25], ["F", "4c", 0, 0.2546, 0.25], ["F", "4c", 0, 0.5167, 0.25], ["F", "16h", 0.2308, 0.3821, 0.0636]], "relaxed_in": "r²SCAN", "starting_structure": "a guess, made by putting other elements into another crystal's structure, and relaxing or resizing it with learned potentials"}, "values": {"magnetic_order": "ferromagnetic", "kind_of_order_is_decided_in_this_method": false, "net_moment_μB_per_formula_unit": 1.0, "magnetisation_T": 0.067, "site_moments_μB": {"Nb": 0.45}, "list_of_orders": [{"order": "spins opposed in all of the Nb–Nb pairs at 4.95 Å, half at 6.34 Å and all at 6.43 Å", "energy_meV_per_magnetic_atom": -0.3}, {"order": "spins opposed in half of the Nb–Nb pairs at 4.95 Å, half at 6.34 Å and all at 6.43 Å", "energy_meV_per_magnetic_atom": -0.3}, {"order": "spins opposed in none of the Nb–Nb pairs at 4.95 Å, half at 6.34 Å and all at 6.43 Å", "energy_meV_per_magnetic_atom": -0.2}, {"order": "spins opposed in all of the Nb–Nb pairs at 4.95 Å, none at 6.34 Å and none at 6.43 Å", "energy_meV_per_magnetic_atom": 0.0}, {"order": "parallel spins", "energy_meV_per_magnetic_atom": 0}]}, "ground_state": {"method": "r²SCAN", "program": "dft", "energy_above_hull_meV_per_atom": 0}, "notes_on_the_results": {"notes": ["By their coarse meshes of k-points, the list's energies can be several meV off.", "The lowest orders that were compared lie within 1 meV per magnetic atom of each other, so in this method the crystal would order only below about 10 K, if at all, unless other pairs of spins couple more strongly.", "The magnetic order is undecided, since the lowest states are too close to rank with confidence. One of them has opposed spins and no net moment, and the values are for another.", "No state is clearly lower than this one, of those found from nine collinear starts. The list's distances and energies, per Nb, are from rougher runs with fewer k-points, on the structure relaxed from parallel spins. With the full k-points, and relaxed only where that promised a gain, the best other state lies 0.3 meV per Nb lower. That is so slight that parallel spins are shown by convention. The gap depends on the order: in r²SCAN and on the same k-points, another state, with opposed spins and no net moment, has a gap that is 0.06 eV wider. The list leaves out further states, from 0.0 up.", "Without a U, the gap in r²SCAN of a compound with moments on an open d shell can be several times too narrow."]}}